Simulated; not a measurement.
{"series": "Wet etching by H₃O⁺ (hydrolysis), with 3 further water molecules: Si(GeH₃)–GeH₃, with H or OH on the centre", "what_changes": "the number of OH groups on the centre", "about": "These values are gathered from the members' own records, and the series may have further members that aren't given here. A pair of members is compared in the methods that have both. The methods disagree on it if two put it in opposite orders, each by more than any stated margin, and it's otherwise too close to tell if one is within that margin. Signs are counted likewise. A percentage is null where the mean size is within the margin. Agreement between methods doesn't show that they're right.", "quantities": [{"quantity": "the free-energy barrier at 25 °C, in kJ/mol, as the largest rise from the separate reactants, their complex or an intermediate", "methods_and_checks": ["Each cluster is a free molecule, whose name gives the bond that breaks after a dash, or as atoms 1 and 2 of its SMILES, and one step's rate isn't a film's etch rate. The functionals' values are def2-TZVPD single points by PySCF 2.15.1, in SMD water unless another continuum is named, on B3LYP-D4's structures, which a learned potential proposed, and with B3LYP-D4's vibrations. Any CCSD(T) is Psi4 1.11's DLPNO, with MP2's correction to the basis limit and ωB97M-V's solvation. The separate reactants are the cluster alone, and the etchant with its waters, each at 1 mol/L but for water, which is pure. Every method's barrier is along the path whose top is the lowest found by ωB97M-V, though it may start from a minimum beside that path, and every method's highest free energy is on that same path, which needn't be the lowest by the other methods. These calculations missed their check against measurements. ωB97M-V's barriers are 13 kJ/mol (17%) off on average for molecules in water, and order 49 of 53 clearly different pairs rightly, but its differences are about as far off as the measured ones are large. Against films' etch rates it's 27 kJ/mol (30%) off for Si, Ge and their compounds, and 44 (54%) too low for metals' oxides. It orders only 24 of 35 clear pairs of films rightly, and wrongly makes nitride faster than silica in dilute HF, and Ge slower than Si in H₂O₂.", "H₃O⁺ has to stay beside the bond, and one of its own few waters attacks, so its barrier is probably higher than in a bath. ", "Water's own path also runs in such a bath, so a barrier above water's doesn't mean that this etchant slows the step."], "members": [{"member": "SiH₂(GeH₃)–GeH₃", "note": "Direct.", "PBE0-D3(BJ)": 163.1, "r²SCAN-D4": 157.6, "LC-ωPBE-D3(BJ)": 177.4, "ωB97M-V in C-PCM": 187.7}, {"member": "SiH(GeH₃)(OH)–GeH₃", "note": "Direct.", "PBE0-D3(BJ)": 135.6, "r²SCAN-D4": 132.7, "LC-ωPBE-D3(BJ)": 151.7, "ωB97M-V in C-PCM": 162.0}, {"member": "Si(GeH₃)(OH)₂–GeH₃", "note": "Direct. Its record lists a doubt.", "PBE0-D3(BJ)": 122.0, "r²SCAN-D4": 117.2, "LC-ωPBE-D3(BJ)": 139.6, "ωB97M-V in C-PCM": 150.5}]}, {"quantity": "the path's highest free energy above the separate reactants at 25 °C, in kJ/mol", "methods_and_checks": ["Each cluster is a free molecule, whose name gives the bond that breaks after a dash, or as atoms 1 and 2 of its SMILES, and one step's rate isn't a film's etch rate. The functionals' values are def2-TZVPD single points by PySCF 2.15.1, in SMD water unless another continuum is named, on B3LYP-D4's structures, which a learned potential proposed, and with B3LYP-D4's vibrations. Any CCSD(T) is Psi4 1.11's DLPNO, with MP2's correction to the basis limit and ωB97M-V's solvation. The separate reactants are the cluster alone, and the etchant with its waters, each at 1 mol/L but for water, which is pure. Every method's barrier is along the path whose top is the lowest found by ωB97M-V, though it may start from a minimum beside that path, and every method's highest free energy is on that same path, which needn't be the lowest by the other methods. These calculations missed their check against measurements. ωB97M-V's barriers are 13 kJ/mol (17%) off on average for molecules in water, and order 49 of 53 clearly different pairs rightly, but its differences are about as far off as the measured ones are large. Against films' etch rates it's 27 kJ/mol (30%) off for Si, Ge and their compounds, and 44 (54%) too low for metals' oxides. It orders only 24 of 35 clear pairs of films rightly, and wrongly makes nitride faster than silica in dilute HF, and Ge slower than Si in H₂O₂.", "H₃O⁺ has to stay beside the bond, and one of its own few waters attacks, so its barrier is probably higher than in a bath. ", "Water's own path also runs in such a bath, so a barrier above water's doesn't mean that this etchant slows the step."], "members": [{"member": "SiH₂(GeH₃)–GeH₃", "PBE0-D3(BJ)": 163.1, "r²SCAN-D4": 157.6, "LC-ωPBE-D3(BJ)": 177.4, "ωB97M-V in C-PCM": 187.7}, {"member": "SiH(GeH₃)(OH)–GeH₃", "PBE0-D3(BJ)": 135.6, "r²SCAN-D4": 132.7, "LC-ωPBE-D3(BJ)": 151.7, "ωB97M-V in C-PCM": 162.0}, {"member": "Si(GeH₃)(OH)₂–GeH₃", "PBE0-D3(BJ)": 122.0, "r²SCAN-D4": 117.2, "LC-ωPBE-D3(BJ)": 139.6, "ωB97M-V in C-PCM": 150.5}]}]}